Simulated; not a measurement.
{"subject": "Diffusion of the Al interstitial along the Σ3 (112)[1-10] symmetric tilt boundary of IrAl (CsCl type)", "series": ["Interstitials diffusing along the Σ3 (112)[1-10] symmetric tilt boundary of IrAl (CsCl type), in which the moving element changes", "Diffusion of the Al interstitial along grain boundaries of IrAl (CsCl type), in which the boundary changes"], "method": "Plane-wave PAW r²SCAN, at a cutoff of 570 eV, with no spin–orbit coupling, zero-point energy, tunnelling or entropy. The periodic cell has 160 sites and one defect, 9.9 Å from its images. Its size is fixed, as are the atoms at its second boundary, 12.4 Å away. The perfect crystal's cell has 128 sites, and meshes that are about as dense. The perfect crystal's lowest form was also relaxed in r²SCAN in a cell of 432 sites. That changes its lowest energy by -0.33 eV in r²SCAN, and the segregation energies count from there. PBEsol and RPBE take r²SCAN's change. The perfect crystal's barriers are still the smaller cell's. A learned potential proposed the defect's forms and the hops between them, some of several atoms at once, within about 4.5 Å of the boundary. An optimiser of ours then relaxed on r²SCAN's forces the forms that might be lowest, and the forms and saddles of the lowest routes, aiming at 0.03 eV/Å, on 4 k-points and with a Gaussian smearing of 0.25 eV. Those runs had no spin. Hops in which atoms pass from site to site in a ring round the cell, or that take an antisite about half its width from the rest of the defect, were left out. Each relaxed hop was traced from end to end, in steps that move no atom by more than about 1 Å, so a short one may have no points but its ends and its top. No frequencies were calculated. Each energy is a single point on 27 k-points, with a search for lower electronic states, extrapolated from a smearing of 0.15 eV. There the program solves a few k-points and interpolates to the rest, and the search's trials take a coarser mesh. The other methods are such single points on r²SCAN's deciding structures, on 27 k-points, scaled to their own volume of IrAl: PBEsol (330 eV, lengths × 0.9984) and RPBE (330 eV, lengths × 1.0128). Lengths, charges and moments are r²SCAN's. A route is a chain of hops that carries the defect on without end, at least partly along the named direction, and its migration barrier is its highest point over that defect's lowest form. Forms with Al on the other element's site, beside an extra atom of that, were sought too, and a barrier counts from one if it's lowest. Hops to them weren't sought systematically, though any that turned up count, and that atom wasn't followed away. The clean boundary has the crystal's composition, and a strongly bound defect may mean that a real one doesn't. Each migration barrier counts from the lowest state in its own cell, so where the boundary binds the mover it can have a higher one than the crystal and still carry more.", "known_errors": "In random cases without a gap, a second search, twice as hard and on another potential, changed the easiest direction's value by 0.03 eV on average (2% of the mean value), and by over 0.1 eV in 4 of 32, and the other direction's by 0.02 eV on average (1% of the mean value), and by over 0.1 eV in 3 of 32. In tests, mostly of metals' grain boundaries, a new search in a cell of about twice the area changed the easiest direction's value by 0.15 eV on average (8% of the mean value), and by over 0.1 eV in 7 of 12, and the other direction's by 0.13 eV on average (6% of the mean value), and by over 0.1 eV in 3 of 11. One ordered boundary or interface at 0 K isn't a real one, which is more disordered and has many routes. Perfect IrAl is barely stable against vacancies, and in r²SCAN slightly unstable. ", "lab_check": "Too few measurements could be compared to pass or fail our migration barriers in conducting compounds. The mean error of r²SCAN was 1.56 eV for 3 loosely measured activation energies of guests in films of TiN (205% of their size, with all of ours too high). Such measurements disagree widely, and a film may have open gaps between its grains.", "clean_boundary": {"method": "r²SCAN", "crystal": "CsCl type", "sigma": 3, "disorientation_deg": 60.0, "energy_J_m2": 0.603, "excess_volume_A": 0.17, "work_of_separation_J_m2": 4.16, "roomiest_hole_radius_A": 1.9, "roomiest_hole_radius_in_the_bulk_A": 1.67, "repeat_in_coincidence_cells": 1, "found_by": "A search of 1,282 trials on interatomic potentials, ranked by the learned PET-MAD, varied the grains' slide, the boundary's number of atoms and its repeat, at the crystal's composition. r²SCAN relaxed the lowest candidates, and this is the lowest of those that ended soundly, or the simplest that ties with it."}, "doubts": ["Some of these results are doubtful; see the notes after them."], "in_the_perfect_crystal": [{"defect": "the Al interstitial", "searched": {"PET-MAD": {"starts": 88, "forms": 2, "paths": 355}, "r²SCAN": {"forms": 2, "paths": 2, "further_tops_looked_at": 5}}, "forms": [{"form": "A", "atoms_between_sites": ["Al", "Ir"], "Al_atom_farthest_off_a_site": {"neighbours_A": {"Ir": [2.13, 2.4, 2.4], "Al": [2.3, 2.3, 2.7, 2.7, 2.7, 2.7]}, "next_atom_beyond_those_A": 3.13, "Voronoi_volume_A3": 11.6, "from_the_nearest_Al_site_A": 1.88, "Bader_charge_e": 2.08}, "host_atoms_well_off_their_sites": 2, "over_the_lowest_form_eV": {"r²SCAN": 0.0}}, {"form": "B", "atoms_between_sites": ["Al", "Al"], "Al_atom_farthest_off_a_site": {"neighbours_A": {"Al": [2.19, 2.47, 2.47], "Ir": [2.22, 2.22, 2.7, 2.71, 2.72, 2.72]}, "next_atom_beyond_those_A": 3.04, "Voronoi_volume_A3": 11.7, "from_the_nearest_Al_site_A": 1.09}, "host_atoms_well_off_their_sites": 2, "over_the_lowest_form_eV": {"r²SCAN": 0.33}}], "main_hops": [{"hop": 1, "between_forms": ["A", "A"], "atoms_that_move_A": [["Ir", 1.16], ["Al", 0.97]], "Ir_at_the_top": {"neighbours_A": {"Al": [2.15, 2.15, 2.38, 2.38], "Ir": [2.44]}, "next_atom_beyond_those_A": 2.76, "Voronoi_volume_A3": 12.1}, "top_over_its_two_ends_eV": {"r²SCAN": [0.46, 0.46]}, "top_over_the_lowest_form_eV": {"r²SCAN": 0.46}}, {"hop": 2, "between_forms": ["B", "A"], "atoms_that_move_A": [["Al", 1.09], ["Ir", 0.84]], "Al_at_the_top": {"neighbours_A": {"Ir": [2.16, 2.29, 2.52, 2.68], "Al": [2.2, 2.41, 2.52]}, "next_atom_beyond_those_A": 2.9, "Voronoi_volume_A3": 11.7}, "top_over_its_two_ends_eV": {"r²SCAN": [0.25]}}], "lowest_route_in_any_direction": {"hops_in_a_repeat": 3, "repeat_A": 4.23, "highest_hop": 2}}], "at_the_boundary": [{"defect": "the Al interstitial", "searched": {"PET-MAD": {"starts": 204, "forms": 15, "paths": 487}, "r²SCAN": {"forms": 8, "paths": 10, "further_tops_looked_at": 11}}, "forms": [{"form": "A", "atoms_between_sites": ["Al"], "Al_atom_farthest_off_a_site": {"height_A": 0.0, "neighbours_A": {"Ir": [2.22, 2.23, 2.23, 2.6], "Al": [2.39, 2.39, 2.61, 2.87, 2.88]}, "next_atom_beyond_those_A": 3.4, "Voronoi_volume_A3": 11.6, "from_the_nearest_Al_site_A": 2.05, "Bader_charge_e": 1.93}, "host_atoms_well_off_their_sites": 1, "over_the_lowest_form_eV": {"r²SCAN": 0.0}}, {"form": "B", "atoms_between_sites": ["Al", "Al"], "Al_atom_farthest_off_a_site": {"height_A": 0.0, "neighbours_A": {"Al": [2.24, 2.47, 2.47], "Ir": [2.27, 2.27, 2.53, 2.75]}, "next_atom_beyond_those_A": 2.86, "Voronoi_volume_A3": 12.2, "from_the_nearest_Al_site_A": 1.14, "Bader_charge_e": 2.06}, "host_atoms_well_off_their_sites": 2, "over_the_lowest_form_eV": {"r²SCAN": 0.7}}, {"form": "C", "atoms_between_sites": ["Al"], "Al_atom_farthest_off_a_site": {"height_A": 0.0, "neighbours_A": {"Al": [2.23, 2.23, 2.5, 2.52], "Ir": [2.28, 2.28, 2.56, 2.57]}, "next_atom_beyond_those_A": 3.31, "Voronoi_volume_A3": 11.5, "from_the_nearest_Al_site_A": 1.69, "Bader_charge_e": 1.92}, "host_atoms_well_off_their_sites": 1, "over_the_lowest_form_eV": {"r²SCAN": 0.84}}, {"form": "D", "antisites": ["Al on Ir"], "atoms_between_sites": ["Al", "Ir"], "Al_atom_farthest_off_a_site": {"height_A": 1.49, "neighbours_A": {"Ir": [2.25, 2.6, 2.65, 2.79], "Al": [2.39, 2.51, 2.64, 2.67, 2.74]}, "next_atom_beyond_those_A": 3.09, "Voronoi_volume_A3": 13.4, "from_the_nearest_Al_site_A": 2.11}, "host_atoms_well_off_their_sites": 2, "over_the_lowest_form_eV": {"r²SCAN": 0.88}}, {"form": "E", "atoms_between_sites": ["Al", "Al"], "Al_atom_farthest_off_a_site": {"height_A": 1.23, "neighbours_A": {"Al": [2.24, 2.46, 2.52], "Ir": [2.25, 2.27, 2.53, 2.6]}, "next_atom_beyond_those_A": 2.82, "Voronoi_volume_A3": 12.1, "from_the_nearest_Al_site_A": 1.13, "Bader_charge_e": 2.08}, "host_atoms_well_off_their_sites": 2, "over_the_lowest_form_eV": {"r²SCAN": 1.01}}, {"form": "F", "atoms_between_sites": ["Al", "Ir"], "Al_atom_farthest_off_a_site": {"height_A": 0.98, "neighbours_A": {"Ir": [2.16, 2.43, 2.45, 2.51], "Al": [2.31, 2.4, 2.74]}, "next_atom_beyond_those_A": 2.81, "Voronoi_volume_A3": 12.4, "from_the_nearest_Al_site_A": 1.67, "Bader_charge_e": 1.89}, "host_atoms_well_off_their_sites": 2, "over_the_lowest_form_eV": {"r²SCAN": 1.01}}, {"form": "G", "atoms_between_sites": ["Al", "Ir"], "Al_atom_farthest_off_a_site": {"height_A": 0.91, "neighbours_A": {"Ir": [2.12, 2.31, 2.5], "Al": [2.3, 2.34, 2.73]}, "next_atom_beyond_those_A": 2.84, "Voronoi_volume_A3": 12.3, "from_the_nearest_Al_site_A": 1.84, "Bader_charge_e": 2.04}, "host_atoms_well_off_their_sites": 2, "over_the_lowest_form_eV": {"r²SCAN": 1.04}}], "main_hops": [{"hop": 1, "between_forms": ["B", "C"], "atoms_that_move_A": [["Al", 1.1], ["Al", 0.92]], "Al_at_the_top": {"height_A": 0.01, "neighbours_A": {"Ir": [2.28, 2.28, 2.49], "Al": [2.29, 2.29, 2.33]}, "next_atom_beyond_those_A": 2.76, "Voronoi_volume_A3": 11.8}, "top_over_its_two_ends_eV": {"r²SCAN": [0.24, 0.11]}, "top_over_the_lowest_form_eV": {"r²SCAN": 0.94}}, {"hop": 2, "between_forms": ["A", "D"], "atoms_that_move_A": [["Ir", 1.9], ["Al", 1.77], ["Al", 0.89]], "Ir_at_the_top": {"height_A": 1.07, "neighbours_A": {"Al": [2.2, 2.24, 2.36]}, "next_atom_beyond_those_A": 2.61, "Voronoi_volume_A3": 13.0, "Bader_charge_e": -2.72}, "top_over_its_two_ends_eV": {"r²SCAN": [0.96, 0.07]}, "top_over_the_lowest_form_eV": {"r²SCAN": 0.96}}, {"hop": 3, "between_forms": ["B", "A"], "atoms_that_move_A": [["Al", 2.27], ["Al", 1.02]], "Al_at_the_top": {"height_A": 0.38, "neighbours_A": {"Ir": [2.18, 2.32, 2.45, 2.66], "Al": [2.26, 2.63]}, "next_atom_beyond_those_A": 2.82, "Voronoi_volume_A3": 13.2}, "top_over_its_two_ends_eV": {"r²SCAN": [0.39, 1.09]}, "top_over_the_lowest_form_eV": {"r²SCAN": 1.09}}, {"hop": 4, "between_forms": ["B", "D"], "atoms_that_move_A": [["Al", 2.26], ["Al", 2.18], ["Ir", 1.83], ["Al", 1.16], ["Al", 0.81]], "Al_at_the_top": {"height_A": 1.55, "neighbours_A": {"Ir": [2.25, 2.38, 2.58, 2.6], "Al": [2.28, 2.46, 2.56]}, "next_atom_beyond_those_A": 2.86, "Voronoi_volume_A3": 12.8, "Bader_charge_e": 2.11}, "top_over_its_two_ends_eV": {"r²SCAN": [0.33]}, "top_over_the_lowest_form_eV": {"r²SCAN": 1.21}}], "lowest_route_along_[1-10]": {"hops_in_a_repeat": 2, "repeat_A": {"[1-10]": 4.23, "[11-1]": 0.0}, "highest_hop": 1, "migration_barrier_eV": {"r²SCAN": 0.94, "PBEsol": 0.97, "RPBE": 0.91}}, "lowest_route_along_[11-1]": {"hops_in_a_repeat": 3, "repeat_A": {"[1-10]": 0.0, "[11-1]": 5.18}, "highest_hop": 4, "migration_barrier_eV": {"r²SCAN": 1.21, "PBEsol": 1.25, "RPBE": 1.12}}}], "result": {"along [1-10]": {"migration_barrier_eV": {"r²SCAN": 0.94, "PBEsol": 0.97, "RPBE": 0.91}}, "along [11-1]": {"migration_barrier_eV": {"r²SCAN": 1.21, "PBEsol": 1.25, "RPBE": 1.12}}, "segregation_energy_eV_negative_if_bound": {"r²SCAN": -2.92, "PBEsol": -2.75, "RPBE": -2.58}, "easiest_top_over_the_lowest_state_in_the_perfect_crystal_eV": {"r²SCAN": -1.97, "PBEsol": -1.78, "RPBE": -1.67}, "easiest_direction_less_the_perfect_crystal_eV": {"r²SCAN": 0.36, "PBEsol": 0.46, "RPBE": 0.41}, "with_the_segregation_energy_counted": {"about": "That difference plus the segregation energy is the change in the activation energy of the flux that this defect carries, while it's dilute and in equilibrium with the perfect crystal. A strongly bound one soon fills its sites, and then gains less. Another defect may carry more.", "easiest_direction_less_the_perfect_crystal_eV": {"r²SCAN": -2.56, "PBEsol": -2.29, "RPBE": -2.17}, "agreement": "The methods agree on the sign. In r²SCAN, PBEsol and RPBE that flux has a lower activation energy along the boundary. They span 0.39 eV, or 15% of the largest."}, "log10_rates": {"about": "The common logarithm of (kT/h) exp(−E/kT), per second, with that migration barrier as E. The prefactor is assumed, and entropies and correlation are left out, so it may be off by a few powers of ten. It's for a defect that is already there.", "at_100_C": {"easiest direction": {"r²SCAN": 0.2, "PBEsol": -0.2, "RPBE": 0.6, "spread": 0.8}, "perfect crystal": {"r²SCAN": 5.1, "PBEsol": 6.0, "RPBE": 6.1, "spread": 1.0}}, "at_400_C": {"easiest direction": {"r²SCAN": 6.1, "PBEsol": 5.9, "RPBE": 6.3, "spread": 0.4}, "perfect crystal": {"r²SCAN": 8.8, "PBEsol": 9.3, "RPBE": 9.4, "spread": 0.6}}}}, "structures": {"of": "the Al interstitial, at the boundary, relaxed in r²SCAN", "cell_A": [[8.4672, 5.1851, 0.0], [-8.4672, 5.1851, 0.0], [0.0, 0.0, 24.7844]], "boundary_at_z_A": 12.39, "symbols": "Ir Ir Ir Ir Ir Ir Ir Ir Ir Ir Ir Ir Al Al Al Al Al Al Al Al Al Al Al Al Ir Ir Ir Ir Ir Ir Ir Ir Ir Ir Ir Ir Ir Ir Ir Ir Ir Ir Ir Ir Ir Ir Ir Ir Ir Ir Ir Ir Ir Ir Ir Ir Ir Ir Ir Ir Ir Ir Ir Ir Ir Ir Ir Ir Ir Ir Ir Ir Ir Ir Ir Ir Ir Ir Ir Ir Ir Ir Ir Ir Ir Ir Ir Ir Ir Ir Ir Ir Al Al Al Al Al Al Al Al Al Al Al Al Al Al Al Al Al Al Al Al Al Al Al Al Al Al Al Al Al Al Al Al Al Al Al Al Al Al Al Al Al Al Al Al Al Al Al Al Al Al Al Al Al Al Al Al Al Al Al Al Al Al Al Al Al Al Al Al Al", "lowest_form_A": [[-2.12, 6.96, 0.0], [-4.23, 8.66, 1.37], [-4.23, 8.66, 23.42], [2.12, 1.78, 0.0], [0.0, 3.48, 1.37], [0.0, 3.48, 23.42], [2.12, 6.96, 0.0], [0.0, 8.66, 1.37], [0.0, 8.66, 23.42], [6.35, 6.96, 0.0], [4.23, 8.66, 1.37], [4.23, 8.66, 23.42], [-2.12, 9.56, 0.0], [-4.23, 6.09, 1.33], [-4.23, 6.09, 23.45], [2.12, 4.37, 0.0], [0.0, 0.9, 1.33], [0.0, 0.9, 23.45], [2.12, 9.56, 0.0], [0.0, 6.09, 1.33], [0.0, 6.09, 23.45], [6.35, 9.56, 0.0], [4.23, 6.09, 1.33], [4.23, 6.09, 23.45], [-2.12, 5.2, 2.51], [-4.23, 6.92, 3.76], [-2.12, 8.65, 4.95], [-4.23, 5.19, 6.16], [-2.12, 6.91, 7.39], [-4.23, 8.64, 8.57], [-2.13, 10.34, 9.82], [-4.28, 6.93, 11.0], [-2.24, 8.62, 12.39], [-4.28, 6.93, 13.78], [-2.13, 10.34, 14.97], [-4.23, 8.64, 16.21], [-2.12, 6.91, 17.4], [-4.23, 5.19, 18.62], [-2.12, 8.65, 19.84], [-4.23, 6.92, 21.03], [-2.12, 5.2, 22.28], [2.12, 0.02, 2.51], [0.0, 1.74, 3.75], [2.12, 3.47, 4.94], [-0.0, -0.01, 6.13], [2.12, 1.73, 7.35], [0.01, 3.46, 8.53], [2.16, 5.2, 9.79], [0.08, 1.55, 10.76], [1.88, 3.46, 12.39], [0.09, 1.55, 14.03], [2.17, 5.2, 15.0], [0.01, 3.46, 16.25], [2.12, 1.73, 17.43], [0.0, -0.01, 18.66], [2.12, 3.47, 19.84], [0.0, 1.74, 21.03], [2.12, 0.02, 22.28], [2.12, 5.2, 2.51], [-0.0, 6.92, 3.76], [2.12, 8.65, 4.94], [-0.0, 5.19, 6.16], [2.12, 6.91, 7.37], [-0.01, 8.63, 8.57], [2.11, 10.33, 9.74], [-0.02, 6.94, 11.0], [1.99, 8.62, 12.39], [-0.02, 6.94, 13.79], [2.11, 10.33, 15.04], [-0.01, 8.63, 16.22], [2.12, 6.91, 17.42], [-0.0, 5.19, 18.63], [2.12, 8.65, 19.84], [0.0, 6.92, 21.03], [2.12, 5.2, 22.28], [6.35, 5.2, 2.51], [4.23, 6.92, 3.76], [6.35, 8.65, 4.95], [4.24, 5.19, 6.16], [6.35, 6.92, 7.37], [4.25, 8.62, 8.56], [6.32, 10.34, 9.87], [4.19, 6.9, 10.99], [5.7, 8.72, 12.39], [4.19, 6.9, 13.8], [6.32, 10.34, 14.91], [4.25, 8.62, 16.22], [6.35, 6.92, 17.42], [4.24, 5.19, 18.62], [6.35, 8.65, 19.84], [4.23, 6.92, 21.03], [6.35, 5.2, 22.28], [-2.12, 7.79, 2.48], [-4.23, 9.52, 3.73], [-2.12, 6.05, 4.94], [-4.23, 7.78, 6.16], [-2.12, 9.51, 7.39], [-4.24, 6.05, 8.61], [-2.14, 7.77, 9.88], [-4.27, 9.49, 11.03], [-2.13, 6.03, 12.39], [-4.27, 9.49, 13.75], [-2.14, 7.77, 14.9], [-4.24, 6.05, 16.17], [-2.12, 9.51, 17.4], [-4.23, 7.78, 18.62], [-2.12, 6.05, 19.84], [-4.23, 9.52, 21.06], [-2.12, 7.79, 22.3], [2.12, 2.6, 2.48], [-0.0, 4.34, 3.73], [2.12, 0.87, 4.93], [0.0, 2.6, 6.14], [2.12, 4.32, 7.38], [-0.02, 0.82, 8.48], [2.14, 2.6, 9.84], [-0.65, 2.86, 12.39], [2.07, 0.82, 12.39], [0.1, 4.5, 13.98], [2.15, 2.61, 14.95], [-0.02, 0.82, 16.31], [2.12, 4.32, 17.41], [0.0, 2.6, 18.64], [2.12, 0.87, 19.85], [-0.0, 4.34, 21.06], [2.12, 2.6, 22.31], [2.12, 7.79, 2.48], [-0.0, 9.52, 3.72], [2.12, 6.05, 4.94], [-0.0, 7.77, 6.16], [2.12, 9.49, 7.37], [-0.02, 6.06, 8.59], [2.1, 7.78, 9.86], [-0.04, 9.45, 11.04], [2.12, 6.04, 12.39], [-0.04, 9.46, 13.74], [2.1, 7.78, 14.93], [-0.02, 6.06, 16.19], [2.13, 9.49, 17.42], [-0.0, 7.77, 18.62], [2.12, 6.05, 19.85], [-0.0, 9.52, 21.07], [2.12, 7.79, 22.31], [6.35, 7.79, 2.48], [4.23, 9.52, 3.73], [6.35, 6.06, 4.94], [4.23, 7.78, 6.16], [6.35, 9.51, 7.41], [4.26, 6.06, 8.6], [6.36, 7.78, 9.93], [4.04, 9.56, 10.94], [6.25, 5.96, 12.39], [4.04, 9.56, 13.85], [6.36, 7.78, 14.86], [4.26, 6.06, 16.18], [6.35, 9.51, 17.38], [4.23, 7.78, 18.62], [6.35, 6.06, 19.85], [4.24, 9.52, 21.06], [6.35, 7.79, 22.3], [0.1, 4.49, 10.81]], "top_of_the_easiest_route_A": [[-2.12, 6.96, 0.0], [-4.23, 8.66, 1.37], [-4.23, 8.66, 23.42], [2.12, 1.78, 0.0], [0.0, 3.48, 1.37], [0.0, 3.48, 23.42], [2.12, 6.96, 0.0], [0.0, 8.66, 1.37], [0.0, 8.66, 23.42], [6.35, 6.96, 0.0], [4.23, 8.66, 1.37], [4.23, 8.66, 23.42], [-2.12, 9.56, 0.0], [-4.23, 6.09, 1.33], [-4.23, 6.09, 23.45], [2.12, 4.37, 0.0], [0.0, 0.9, 1.33], [0.0, 0.9, 23.45], [2.12, 9.56, 0.0], [0.0, 6.09, 1.33], [0.0, 6.09, 23.45], [6.35, 9.56, 0.0], [4.23, 6.09, 1.33], [4.23, 6.09, 23.45], [-2.12, 5.2, 2.51], [-4.23, 6.92, 3.76], [-2.12, 8.65, 4.95], [-4.23, 5.18, 6.16], [-2.12, 6.91, 7.39], [-4.24, 8.65, 8.56], [-2.13, 10.35, 9.84], [-4.36, 6.95, 10.9], [-2.26, 8.59, 12.39], [-4.35, 6.95, 13.89], [-2.13, 10.35, 14.94], [-4.23, 8.65, 16.22], [-2.12, 6.91, 17.4], [-4.23, 5.18, 18.62], [-2.12, 8.65, 19.83], [-4.23, 6.92, 21.02], [-2.12, 5.2, 22.28], [2.12, 0.02, 2.51], [-0.0, 1.74, 3.74], [2.12, 3.46, 4.94], [-0.0, 0.0, 6.14], [2.12, 1.72, 7.36], [-0.01, 3.42, 8.46], [2.14, 5.18, 9.79], [-0.02, 1.62, 10.99], [1.9, 3.51, 12.39], [-0.02, 1.62, 13.79], [2.14, 5.18, 14.99], [-0.0, 3.42, 16.33], [2.12, 1.72, 17.43], [-0.0, 0.0, 18.64], [2.12, 3.46, 19.85], [0.0, 1.74, 21.04], [2.12, 0.02, 22.28], [2.12, 5.2, 2.51], [0.0, 6.92, 3.76], [2.12, 8.65, 4.95], [0.0, 5.19, 6.14], [2.12, 6.92, 7.37], [-0.01, 8.67, 8.54], [2.1, 10.36, 9.82], [0.08, 6.97, 10.83], [2.13, 8.65, 12.39], [0.08, 6.98, 13.96], [2.1, 10.36, 14.97], [-0.0, 8.67, 16.24], [2.13, 6.92, 17.42], [0.0, 5.19, 18.64], [2.12, 8.65, 19.84], [0.0, 6.92, 21.03], [2.12, 5.2, 22.28], [6.35, 5.2, 2.51], [4.23, 6.92, 3.76], [6.35, 8.65, 4.94], [4.24, 5.19, 6.16], [6.34, 6.91, 7.37], [4.25, 8.64, 8.58], [6.38, 10.35, 9.86], [4.24, 6.89, 11.0], [6.34, 8.71, 12.39], [4.24, 6.89, 13.78], [6.39, 10.35, 14.92], [4.25, 8.64, 16.2], [6.35, 6.91, 17.42], [4.24, 5.19, 18.63], [6.35, 8.65, 19.84], [4.24, 6.92, 21.03], [6.35, 5.2, 22.28], [-2.12, 7.79, 2.48], [-4.23, 9.52, 3.73], [-2.12, 6.06, 4.94], [-4.23, 7.78, 6.17], [-2.12, 9.51, 7.4], [-4.23, 6.04, 8.6], [-2.13, 7.78, 9.88], [-4.28, 9.48, 11.04], [-2.8, 6.03, 12.39], [-4.28, 9.48, 13.74], [-2.13, 7.78, 14.9], [-4.23, 6.04, 16.19], [-2.12, 9.51, 17.39], [-4.23, 7.78, 18.62], [-2.12, 6.06, 19.84], [-4.23, 9.52, 21.06], [-2.12, 7.79, 22.3], [2.12, 2.6, 2.48], [-0.0, 4.34, 3.72], [2.12, 0.86, 4.93], [-0.0, 2.58, 6.11], [2.13, 4.33, 7.37], [-0.02, 0.84, 8.6], [2.08, 2.58, 9.81], [-0.55, 5.45, 12.4], [2.12, 0.85, 12.39], [0.1, 4.02, 14.06], [2.09, 2.58, 14.98], [-0.01, 0.84, 16.19], [2.14, 4.33, 17.42], [0.0, 2.58, 18.68], [2.12, 0.86, 19.85], [0.0, 4.34, 21.06], [2.12, 2.6, 22.31], [2.12, 7.79, 2.48], [-0.0, 9.52, 3.73], [2.12, 6.06, 4.94], [0.0, 7.78, 6.16], [2.11, 9.51, 7.39], [0.0, 6.04, 8.56], [2.16, 7.8, 9.84], [-0.02, 9.44, 11.04], [2.14, 6.06, 12.39], [-0.02, 9.44, 13.74], [2.17, 7.8, 14.95], [0.01, 6.04, 16.23], [2.12, 9.51, 17.4], [0.0, 7.78, 18.62], [2.12, 6.06, 19.85], [0.0, 9.52, 21.06], [2.12, 7.79, 22.3], [6.35, 7.79, 2.48], [4.23, 9.52, 3.73], [6.35, 6.05, 4.94], [4.24, 7.78, 6.16], [6.34, 9.52, 7.39], [4.25, 6.04, 8.61], [6.34, 7.75, 9.88], [4.18, 9.45, 11.01], [6.32, 6.0, 12.39], [4.18, 9.45, 13.77], [6.34, 7.76, 14.91], [4.25, 6.04, 16.18], [6.34, 9.52, 17.4], [4.24, 7.78, 18.62], [6.35, 6.05, 19.85], [4.23, 9.52, 21.06], [6.35, 7.79, 22.31], [0.1, 4.03, 10.72]]}, "notes_on_the_results": {"doubts": ["For the Al interstitial, at the boundary: its route along [11-1] passes a form with an atom on another element's site, and such routes weren't sought systematically.", "For the Al interstitial, at the boundary: its highest hop along [11-1] moves 5 atoms at once, by 8.2 Å in all, in a cell only 9.9 Å wide, so its barrier may depend on that width."]}, "run_times": ["search for forms and paths on the learned potential PET-MAD (161 atoms): 6,972 s on 16 vCPUs (AMD EPYC).", "r²SCAN relaxations of forms, paths and saddles in the DFT code, 25 runs (129 to 161 atoms): 309 to 5,900 s each on 8 vCPUs (AMD EPYC, AMD EPYC 9755, Intel Xeon).", "search for forms and paths on the learned potential PET-MAD, 12 runs (129 to 161 atoms): 2 to 3,322 s each on 8 vCPUs (AMD EPYC).", "r²SCAN single point, with a search for lower electronic states, in the DFT code, 13 runs (128 to 161 atoms): 322 to 2,657 s each on 16 vCPUs (AMD EPYC, AMD EPYC 9755, Intel Xeon, Intel Xeon Platinum 8259CL).", "PBEsol stresses of the perfect crystal, for its lattice, in the DFT code (2 atoms): 8 s on 16 vCPUs (AMD EPYC).", "PBEsol single point, with a search for lower electronic states, in the DFT code, 3 runs (161 atoms): 17 to 22 s each on one H100.", "RPBE stresses of the perfect crystal, for its lattice, in the DFT code (2 atoms): 8 s on 16 vCPUs (AMD EPYC).", "RPBE single point, with a search for lower electronic states, in the DFT code, 3 runs (161 atoms): 19 s each on one H100.", "PBEsol single point, with a search for lower electronic states, in the DFT code, 2 runs (128 to 160 atoms): 93 to 241 s each on 16 vCPUs (AMD EPYC).", "RPBE single point, with a search for lower electronic states, in the DFT code, 2 runs (128 to 160 atoms): 83 to 266 s each on 16 vCPUs (AMD EPYC).", "r²SCAN single point, with a search for lower electronic states, in the DFT code, 4 runs (129 atoms): 38 to 41 s each on one H200.", "PBEsol single point, with a search for lower electronic states, in the DFT code, 2 runs (129 atoms): 15 to 20 s each on one H200.", "RPBE single point, with a search for lower electronic states, in the DFT code, 2 runs (129 atoms): 18 to 19 s each on one H200.", "r²SCAN relaxation (129 atoms): 159 s on 8 vCPUs (AMD EPYC).", "r²SCAN single point, with a search for lower electronic states, in the DFT code, 3 runs (129 to 433 atoms): 39 to 108 s each on one H100.", "r²SCAN relaxation (433 atoms): 23 s on one H100."]}